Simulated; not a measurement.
{"film": "amorphous In–Ta oxide (In:Ta = 5:1)", "defect": "an oxygen vacancy", "series": "Oxygen vacancies in amorphous In–Ta oxide (In:Ta = 5:1), from site to site", "method": "Plane-wave PAW DFT in our DFT code, at the one k-point (¼, ¼, ¼) and at the film's own fixed lattice. r²SCAN found the structures, with the middle of a smooth cutoff at 330 eV in the searches and then at 540 eV. HSE06, DD-PBE0 and HISS are single points at those structures, at 510 eV. DD-PBE0 has 1/ε∞ = 0.243 of exact exchange, by the film's calculated ε∞, and HISS is a double range-separated hybrid. An even number of electrons was relaxed without spin, and then tested for a lower magnetic state in r²SCAN, but in the hybrids' single points only at saddles with a narrow gap, and where Ta has about a fifth or more of r²SCAN's highest filled level. \"HSE06, relaxed\" is no single point, but has each structure converged again in HSE06. At each charge DFT relaxed starting structures about the site, and for a full shell that stayed there a learned potential proposed more. The lowest form at the site was taken, which needn't be the lowest in the cell. Where hops were searched, it then settled, step by step, into any lower minimum that it reaches with its electrons kept, either over less than 0.2 eV or, if that minimum is no hop away, by a way no higher than its lowest hop. Values are for the settled form unless they say otherwise. No search was made for single electrons on one or two Ta ions, which r²SCAN may not hold. A vacancy lies at that O site of the perfect film which is left over when all O are matched to those by the least movement, so it can move while trapped electrons stay on some of the same metals. An ionised one often settles at another site, and its main level then includes that move. Annealing, which wasn't done, would let an ionised one find lower sites and the glass close up further about it, and so raise its levels. Where no other start held two electrons, some moved metals or an O by 1 to 3 Å to make room for them, and how fast such a form arises is unknown. A hop moves an O or H by over 1.5 Å to another site, or changes what an H is bonded to. It keeps any trapped electrons at every minimum and saddle on its way, and in r²SCAN has a barrier back of at least 0.15 eV. Its barrier is r²SCAN's highest saddle over the start, with no zero-point energy or correction for images. Where it has several, those within 0.1 eV of that one were tested too, and some lower ones, as where its prefactor is large. Its rate adds the waiting time over any of them that lengthens the wait by a quarter or more in some method. An untested one may still be the slowest. A rate is along that one way, and counts no time in any minimum but the start. A hop's end may fall further. A single hop may be undone, so these aren't the activation energies of diffusion. Climbing-image nudged elastic bands (NEBs) ran towards the likeliest neighbouring minima. A saddle was sought at each hump, and any that converged was relaxed down both sides, until saddles, or NEBs with no hump, joined the two ends, or a few rounds had run. The lowest hops found are given, with each sort of end in turn. Rates are from harmonic transition-state theory with quantum modes and no thermal expansion, times Skodje and Truhlar's tunnelling factor for a parabolic barrier. A prefactor is one saddle's rate divided by exp(−barrier/kT), so it includes the zero-point energy, which the barrier leaves out. Every method's rate has r²SCAN's prefactor, in which any other mode within 15 cm⁻¹ of zero counts as 15. The modes are the whole cell's, at the lower cutoff. Structures and charges are r²SCAN's. A metal counts as bonded to O and to H within 2.65 and 2.45 Å for In and 2.6 and 2.3 Å for Ta. A bond to O is broken or made if it passes that by 0.15 Å on both sides. Coordinates are in Å from the O, the vacant site, the H or the middle of two H.", "film's_making": "The film is modelled by 6 cubic and periodic cells of 160 atoms, with no surface and no hydrogen of their own. They're fully oxidised (In at +3, Ta at +5), so no cation dopes them, and they have no carriers. A learned potential cooled each from a melt, at 30 K/ps from 1,900 to 700 K, at no pressure. Its cations began mixed at random, and cells so small can't show whether they would separate. r²SCAN relaxed the cells to zero pressure, though a cube keeps a shear stress, mostly of 1 to 2 GPa, and aged them: it put a vacancy (neutral, and +2) or a proton at each O, or a hydride beside each metal atom, relaxed, undid that and relaxed again, and kept forms that were over 0.04 eV lower with no O–O or metal–metal bond. A wider search can still find lower ones. A sputtered or ALD film isn't made so, and its structure may differ.", "known_errors": "A random sample of defects was repeated, across some tens of amorphous oxides of In or Sn with various other cations. At the same structures, 55 r²SCAN barriers differed in VASP by 0.04 eV (root mean square; 5% of their mean). Against the RPA at the same structures, 227 barriers differed by 14% of their mean in r²SCAN, 8% in HSE06, 7% in DD-PBE0 and 18% in HISS (root mean squares). On average r²SCAN's were 7% lower, and HISS's 7% higher. The following tests are of the same methods in amorphous In–Ga–Zn oxides, and not in this film. At 34 sites r²SCAN's search was repeated with twice the effort and another seed. Of their 50 lowest barriers, 37 stayed within 0.05 eV. The rest moved by a median of 24%, and three several-fold, mostly as the defect began in another form. At the full cutoff and with opposite finite differences, 12 hops' r²SCAN prefactors moved by 0.08 of a decade (root mean square; 20%), but the harmonic approximation itself wasn't tested. Converged again in cells eight times as large, in r²SCAN at the lower cutoff, 61 barriers moved by 0.10 eV (root mean square; 12% of their mean), and most where the defect rearranges the film widely. Nine more had saddles whose filled level lay over r²SCAN's conduction edge or within 0.3 eV of it, and at least four of those ionised. Even with their electrons kept at the defect, the nine fell by 25% on average (17% in HSE06 at those structures), and two by over 75%. ", "lab_check": "Nothing that this method gives for defects in this film has been checked against measurements. Against six measured amorphous oxides with Sn or Mg, HSE06's gaps were on average 31% too narrow, and HISS's and DD-PBE0's 12 and 15% off (root mean squares). What follows is of the same method in oxides of In, Ga and Zn alone. We found no measured barrier or rate that is known to be this defect's, so these values are unchecked. Models of films' anneals and transistors' drift that were built on like calculations have missed their tests against measurements.", "cell": {"atoms": "In50 Ta10 O100", "side_Å": 12.8, "film's_density_g/cm³": 7.25}, "site": "cell 2, site 78 (In3), an O that was chosen at random, apart from its cell's others", "charges": [{"charge": "+2", "start": {"vacant_O_site_in_the_perfect_film": {"its_metals_(and_how_many_O_each_has)": "In at 2.07 Å (5 O), In at 2.07 Å (5 O), In at 2.07 Å (6 O)", "Bader_charge_e": -1.26, "electron's_potential_energy_over_the_mean_at_O_eV": 0.47}}, "search": "13 relaxations at neighbouring places, 16 NEBs and 13 saddles", "hops": [{"hop": "the vacancy moves", "saddles_on_the_way": 1, "film's_change": {"furthest_move": "O by 2.58 Å", "move_over_0.5_Å": "5 O", "bonds_broken": "4 In–O and 1 Ta–O", "bonds_made": "3 In–O"}, "saddle": {"its_unstable_mode_moves_most": "O", "moving_O's_metals": "In at 2.01 Å (5 O), In at 2.08 Å (6 O), In at 2.35 Å (6 O)", "atoms_within_3.5_Å_of_the_moving_O_xyz": "O 0.00 0.00 0.00; In 1.28 0.37 -1.50; In -0.63 -1.29 1.50; In -1.71 1.57 -0.33; O -0.90 0.78 -2.23; O -1.82 0.70 1.61; O 1.30 -2.26 1.28; O -0.46 2.79 1.02; In -1.71 -1.16 -2.20; O 0.26 -0.16 3.15; Ta -0.37 1.71 2.71; O -1.88 -2.63 0.50; O 3.21 -0.55 -0.90; O 1.39 2.49 -1.82", "imaginary_wavenumber_cm⁻¹": 129}, "end": {"metals_about_the_emptied_site": "In3Ta"}, "end_over_the_start_eV": {"r²SCAN": 0.12, "HSE06": 0.06, "DD-PBE0": 0.06, "HISS": -0.03, "HSE06, relaxed": 0.07}, "barrier_eV": {"r²SCAN": 0.76, "HSE06": 0.75, "DD-PBE0": 0.75, "HISS": 0.71, "HSE06, relaxed": 0.76}, "barrier's_range_across_methods": {"eV": 0.05, "percent_of_their_mean": 6}, "zero-point_change_eV": 0.03, "rates": {"100 °C": {"prefactor_THz": 0.55, "log10_of_the_rate_per_second": {"r²SCAN": 1.4, "HSE06": 1.7, "DD-PBE0": 1.6, "HISS": 2.1, "HSE06, relaxed": 1.5}, "range_in_decades": 0.7}, "250 °C": {"prefactor_THz": 0.66, "log10_of_the_rate_per_second": {"r²SCAN": 4.5, "HSE06": 4.6, "DD-PBE0": 4.6, "HISS": 4.9, "HSE06, relaxed": 4.5}, "range_in_decades": 0.5}, "400 °C": {"prefactor_THz": 0.71, "log10_of_the_rate_per_second": {"r²SCAN": 6.1, "HSE06": 6.3, "DD-PBE0": 6.2, "HISS": 6.5, "HSE06, relaxed": 6.2}, "range_in_decades": 0.4}}}, {"hop": "the vacancy moves", "saddles_on_the_way": 1, "film's_change": {"furthest_move": "O by 1.83 Å", "move_over_0.5_Å": "8 O and 1 In", "bonds_broken": "3 In–O", "bonds_made": "5 In–O"}, "saddle": {"its_unstable_mode_moves_most": "O", "moving_O's_metals": "In at 2.01 Å (4 O), In at 2.04 Å (5 O)", "atoms_within_3.5_Å_of_the_moving_O_xyz": "O 0.00 0.00 0.00; In -0.62 -0.89 1.69; In 1.61 0.24 -1.23; In 0.32 2.90 0.33; O 3.01 0.25 0.42; O 0.55 0.15 3.00; O -2.53 -1.50 -0.91; O -1.20 2.64 -1.06; In -0.76 -2.66 -1.40; O -2.43 0.00 2.13; O 1.91 2.42 -1.02; O 0.90 0.88 -3.09; O -0.57 -2.97 1.43; O 1.96 -1.58 -2.23", "imaginary_wavenumber_cm⁻¹": 169}, "end": {"metals_about_the_emptied_site": "In3"}, "end_over_the_start_eV": {"r²SCAN": 0.43, "HSE06": 0.42, "DD-PBE0": 0.42, "HISS": 0.38, "HSE06, relaxed": 0.38}, "barrier_eV": {"r²SCAN": 0.84, "HSE06": 0.82, "DD-PBE0": 0.82, "HISS": 0.8, "HSE06, relaxed": 0.83}, "barrier's_range_across_methods": {"eV": 0.04, "percent_of_their_mean": 5}, "zero-point_change_eV": 0.02, "rates": {"100 °C": {"prefactor_THz": 0.97, "log10_of_the_rate_per_second": {"r²SCAN": 0.7, "HSE06": 1.0, "DD-PBE0": 0.9, "HISS": 1.2, "HSE06, relaxed": 0.7}, "range_in_decades": 0.5}, "250 °C": {"prefactor_THz": 1.1, "log10_of_the_rate_per_second": {"r²SCAN": 4.0, "HSE06": 4.2, "DD-PBE0": 4.2, "HISS": 4.4, "HSE06, relaxed": 4.0}, "range_in_decades": 0.4}, "400 °C": {"prefactor_THz": 1.1, "log10_of_the_rate_per_second": {"r²SCAN": 5.8, "HSE06": 5.9, "DD-PBE0": 5.9, "HISS": 6.1, "HSE06, relaxed": 5.8}, "range_in_decades": 0.3}}}, {"hop": "the vacancy moves", "saddles_on_the_way": 2, "film's_change": {"furthest_move": "O by 2.73 Å", "move_over_0.5_Å": "4 O and 1 In", "bonds_broken": "5 In–O", "bonds_made": "6 In–O"}, "saddle": {"its_unstable_mode_moves_most": "O", "moving_O's_metals": "In at 1.99 Å (5 O), In at 2.03 Å (5 O)", "atoms_within_3.5_Å_of_the_moving_O_xyz": "O 0.00 0.00 0.00; In 0.08 0.55 1.91; In -1.04 0.66 -1.62; O -1.15 -1.59 -1.83; O 1.98 -1.02 -1.73; O 2.12 -0.30 1.85; O -0.15 2.60 -1.43; O 0.59 -3.00 -0.13; Ta 0.67 -2.35 -1.86; In 1.96 2.31 -0.88; O -1.06 2.42 1.86; In -0.93 -2.92 1.45; In 3.30 -0.79 0.20; O -2.99 1.25 -1.29", "imaginary_wavenumber_cm⁻¹": 124}, "end": {"metals_about_the_emptied_site": "In3"}, "end_over_the_start_eV": {"r²SCAN": -0.11, "HSE06": -0.17, "DD-PBE0": -0.17, "HISS": -0.23, "HSE06, relaxed": -0.14}, "barrier_eV": {"r²SCAN": 0.96, "HSE06": 0.98, "DD-PBE0": 0.98, "HISS": 1.02, "HSE06, relaxed": 0.97}, "barrier's_range_across_methods": {"eV": 0.07, "percent_of_their_mean": 7}, "zero-point_change_eV": -0.01, "rates": {"100 °C": {"prefactor_THz": 2.8, "log10_of_the_rate_per_second": {"r²SCAN": -0.5, "HSE06": -0.8, "DD-PBE0": -0.8, "HISS": -1.4, "HSE06, relaxed": -0.6}, "range_in_decades": 0.9}, "250 °C": {"prefactor_THz": 2.8, "log10_of_the_rate_per_second": {"r²SCAN": 3.2, "HSE06": 3.0, "DD-PBE0": 3.0, "HISS": 2.6, "HSE06, relaxed": 3.1}, "range_in_decades": 0.6}, "400 °C": {"prefactor_THz": 2.8, "log10_of_the_rate_per_second": {"r²SCAN": 5.3, "HSE06": 5.1, "DD-PBE0": 5.1, "HISS": 4.8, "HSE06, relaxed": 5.2}, "range_in_decades": 0.5}}}]}, {"charge": "0", "start": {"vacant_O_site_in_the_perfect_film": {"its_metals_(and_how_many_O_each_has)": "In at 2.07 Å (5 O), In at 2.07 Å (5 O), In at 2.07 Å (6 O)", "Bader_charge_e": -1.26, "electron's_potential_energy_over_the_mean_at_O_eV": 0.47}, "trapped_electrons": {"of_the_highest_filled_level": "In with 4 O has 25% (and gains 0.69 e), In with 4 O has 16% (and gains 0.42 e)", "closest_of_those_metals": "In–In at 2.83 Å, against 3.54 in the perfect film"}}, "search": "14 relaxations at neighbouring places, 16 NEBs and 16 saddles", "ionising": "It can give electrons to the conduction band. In r²SCAN the lowest such way found has its top 0.85 eV over the start. That is only an upper bound, and has no rate, since the band lies well over its true edge at this k-point.", "hops": "None with a converged saddle and its electrons trapped all the way was found within about 3.5 eV, which doesn't show that there is none.", "notes": ["The search went on past any minimum in which its electrons stayed on the same two metals, or in the same lone pair of a Sn, Sb or Ge, and counted that as its own site."]}], "note_on_the_runs": "A run of rough relaxations has up to four, with the time of all and the steps of the longest.", "run_times": ["rough r²SCAN relaxations of a search, in our DFT code, 8 runs (159 atoms): 236 to 685 s each on 4 vCPUs (AMD EPYC, Intel Xeon).", "rough r²SCAN bands, with their saddles and descents, in our DFT code, 32 runs (159 atoms): 289 to 3,308 s each on 4 vCPUs (AMD EPYC, Intel Xeon).", "r²SCAN saddle search and single point, in our DFT code, 4 runs (159 atoms): 283 to 316 s each on 8 vCPUs (AMD EPYC).", "single points in HSE06, DD-PBE0, HISS, with the search for lower states, in our DFT code, 6 runs (159 atoms): 706 to 1,269 s each on 16 vCPUs (AMD EPYC, Intel Xeon).", "HSE06 saddle search and single point, in our DFT code, 3 runs (159 atoms): 719 to 1,765 s each on 16 vCPUs (AMD EPYC, Intel Xeon).", "r²SCAN relaxation and single point, in our DFT code, 3 runs (159 atoms): 248 to 273 s each on 8 vCPUs (AMD EPYC).", "HSE06 relaxation and single point, in our DFT code, 3 runs (159 atoms): 397 to 1,328 s each on 16 vCPUs (AMD EPYC).", "the whole cell's rough r²SCAN force constants, by finite differences, in our DFT code, 4 runs (159 atoms): 174 to 199 s each on one H100."]}